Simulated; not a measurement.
{"property": "local vibrational modes of a defect", "host": "monoclinic ZrO₂", "formula": "ZrO2", "defect": "N on a site of O", "symbol": "N_O", "charge": "-1", "space_group_of_the_host": "P2_1/c", "series": ["Local modes of an atom on a site of O in monoclinic ZrO₂", "Local modes of N_O in monoclinic ZrO₂, by charge", "Local modes of N_O(-1) across hosts"], "method": "Every value is calculated by DFT, and not measured, in the plane-wave PAW program VASP 6.6.1, and is in the meta-GGA r²SCAN unless it's under another method's name. The cell has 72 sites, on the lattice of r²SCAN in our DFT code, with one mean-value k-point, a cutoff of 500 eV and the PAW files N_GW_new, O_GW_new and Zr_sv_GW. Its charge has a uniform background, and its forces no correction for that. Each run began with a rough one in PBEsol, from neutral atoms, whose mismatch in charge can set off a BRMIX warning there. The form and spin that it starts from were the lowest at this charge in HSE06, in a search of many sites, shapes and spins in our DFT code, on an earlier build, in which this charge is stable for some Fermi levels. That leaves out states whose carrier spreads into the host's bands. Such a search misses a lower form in about 4% of cases. r²SCAN relaxed that start, and moved the light atom (N#1) by ±0.02 Å along three axes. The other force constants began as the perfect supercell's in r²SCAN, with guessed springs for new bonds. Those that a local mode needs were then calculated, by further moves along it, until at least 95% of it lay along calculated moves. That analysis is by our own code. To compare methods, the screened hybrid HSE06 and the GGAs PBEsol and RPBE were each set to relax the defect in that cell, and to move one light atom there along its stiffest axis. All keep that one lattice. Each method's own would change its values. There is no dispersion term, spin–orbit coupling, temperature or zero-point expansion of the lattice.", "lab_check": "For modes of heavier atoms, r²SCAN passed a check against 45 measured lines in semiconductors, with none in an oxide. It found no mode for one. Its harmonic values of the rest were 2.0% off on average and 9% at worst, and its changes between defects in one host were 8% off, with the right sign in 269 of the 270 that were over 3%. HSE06 was about 2% off, and PBEsol and RPBE 3 to 4% too low. Over both H and heavier atoms, 45 isotope shifts were 4.6% off. Most of the measured lines were read in abstracts, reviews and tables, and no mode in a gap of the host's bands was among them.", "known_error": "In 95 defects in oxides, nitrides and other crystals with wide gaps, a cell of about twice this size changed local modes by 0.5% on average and 2.6% at most, but for one that relaxed otherwise. A 2×2×2 k-mesh changed those of about 120 defects by 0.2% on average and 3% at most. Harder PAW files at 950 eV changed 115 defects' modes by 0.5% on average and 7% at most. Moving every atom changed three defects' by at most 0.2%. A mode near a band's edge can count as local in one cell and not in another, and one can be missed if it's weakly localised, above all in a gap, or if it lies mostly on a displaced neighbour. Under 1,000 cm⁻¹ HSE06's values, which come from its forces, are now and then rough. ", "definitions": "A local mode here lies outside the perfect crystal's phonon bands (over 1% above their top, or in a gap and 2.5% clear of them), and has at least 30% of its kinetic energy on the light atoms and their neighbours. The defect's other atoms may have modes of their own, which are given apart, and only where they were calculated and lie over 2% above the bands. The point group is that of the atoms within about 3 Å of the defect, to 0.05 Å. Modes that it makes degenerate are given as one, at their mean, since the cell's shape and its k-points can split them, and can lower the point group too. Wavenumbers are harmonic unless they're called anharmonic, and are for each element's commonest isotope. Whether a mode shows in infrared absorption or Raman scattering isn't calculated. A light atom's force constants and own wavenumbers are with every other atom held, along its three principal axes, and aren't lines of a spectrum. Its quartiles are those of the wavenumbers among which its kinetic energy along that axis is shared once all atoms move. Inside the host's bands these are rough, since they rest mostly on the perfect crystal's force constants, and are no sharp lines. A small v is a vacancy.", "structure_in_r²SCAN": {"shape": "One N lies on a 4-fold site of O, with 4 Zr at 2.11 to 2.19 Å and 4 O at 2.59 to 2.72 Å.", "point_group": "C1", "atoms_Å": {"N#1": "0.000 0.000 0.000", "Zr#2": "0.641 1.450 1.397", "Zr#3": "-1.535 -1.095 0.991", "Zr#4": "1.058 -1.510 -1.167", "Zr#5": "-1.102 1.025 -1.591", "O#6": "-2.378 -0.454 -0.912"}, "largest_force_left_eV/Å": 0.003}, "electrons_in_r²SCAN": {"net_spin_μB": 0, "least_gap_within_one_spin_at_the_k_point_eV": 4.08, "energies_of_other_net_spins_above_it_unrelaxed_eV": {"2 μB": 4.16}}, "top_of_the_host's_phonon_bands_in_r²SCAN": "806 cm⁻¹, from the force constants of a perfect cell of 144 sites. Those lack the long-range field of the longest longitudinal optical waves, which may lie higher, or in a gap. Without that field a gap among the optical bands can also close, and a mode in it then isn't listed.", "local_modes": "In r²SCAN none was found about N#1, whose motion is shared among the host's own modes, or only weakly localised.", "light_atoms_in_r²SCAN": [{"atom": "N#1", "neighbours_Å": {"Zr#2": 2.113, "Zr#3": 2.129, "Zr#4": 2.182, "Zr#5": 2.19, "O#6": 2.587}, "principal_axes": [{"axis": "0.15 0.72 0.68", "force_constant_eV/Å²": 21.1, "own_wavenumber_cm⁻¹": 640, "quartiles_cm⁻¹": [580, 660, 760]}, {"axis": "0.49 0.54 -0.68", "force_constant_eV/Å²": 16.5, "own_wavenumber_cm⁻¹": 566, "quartiles_cm⁻¹": [480, 570, 650]}, {"axis": "0.86 -0.44 0.26", "force_constant_eV/Å²": 14.0, "own_wavenumber_cm⁻¹": 521, "quartiles_cm⁻¹": [420, 500, 570]}]}], "own_wavenumber_of_N#1_along_its_stiffest_axis": {"by_method_cm⁻¹": {"r²SCAN": 640, "HSE06": 636, "PBEsol": 619, "RPBE": 634}, "methods'_range_as_%_of_their_mean": 3.2}, "bonds_by_method_Å": {"mean from N#1 to Zr#2, Zr#3, Zr#4 and Zr#5": {"r²SCAN": 2.154, "HSE06": 2.152, "PBEsol": 2.152, "RPBE": 2.152}}, "host_crystal": {"primitive_cell_Å": ["5.1534 0.0000 -0.0098", "0.0000 5.2249 0.0000", "-0.8617 0.0000 5.2606"], "supercell_matrices": {"72 sites": [[-1, 1, 1], [-1, -1, 1], [1, 0, 2]]}}, "run_times": ["r²SCAN relaxation, force constants and local modes, in VASP, in the small cell (72 atoms): 1,402 s on 16 vCPUs (AMD EPYC).", "HSE06 relaxation and displacements, in VASP, in the small cell (72 atoms): 1,873 s on 32 vCPUs (AMD EPYC).", "PBEsol relaxation and displacements, in VASP, in the small cell (72 atoms): 222 s on 16 vCPUs (AMD EPYC).", "RPBE relaxation and displacements, in VASP, in the small cell (72 atoms): 545 s on 16 vCPUs (AMD EPYC).", "r²SCAN single point at another spin, in VASP, in the small cell (72 atoms): 216 s on 16 vCPUs (AMD EPYC)."]}